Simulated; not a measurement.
{"series": "Tensile strength of grain boundaries of Cu (fcc) with C", "what_changes": "the boundary, and with it the coverage", "about": "These values are gathered from the members' own records, and the series may have further members that aren't given here. A pair of members is compared in the methods that have both. The methods disagree on it if two put it in opposite orders, each by more than any stated margin, and it's otherwise too close to tell if one is within that margin. Signs are counted likewise. A percentage is null where the mean size is within the margin. Agreement between methods doesn't show that they're right.", "quantities": [{"quantity": "the ideal tensile strength, in GPa", "methods_and_checks": ["Plane-wave PAW DFT in VASP 6.6.1 (our patched build, which its runs name), at 0 K, without vibrations or spin–orbit coupling. A periodic bicrystal is stretched along its boundaries' normal, with its width held at the bulk's and no shear strain, and its atoms are relaxed at each step. The strength is the highest normal stress on that path. r²SCAN, PBEsol and RPBE each have a path of their own, on their own lattice and with their own random shaking. The cell is too small for a crack or a dislocation to start locally, so this is an ideal strength, far above a real one. In our tests, other shaking and a finer k-mesh changed 15 strengths of six boundaries by a median 2%, but one by over 10% (Cu with Bi), and moved Cu's stresses before the peak by up to 9% of its strength, and Al's by about 5%. Merely rerunning an Ir boundary that rearranges changed its strength by up to 12%. Doubling the cell's narrow side lowered the strength of Mo's Σ5 (310) by 11%, and made the Σ3 (111) of Mo and W give way sooner too, but didn't change that of NiAl's Σ5 (310). A second code, our DFT code, with the unstretched cell's height and shear relaxed, gave seven r²SCAN strengths from 5% lower to 0.5% higher. This sort passed its lab check, of the sign of a guest's effect in metals, but with no margin. By the median of two or three boundaries, r²SCAN had the right sign for 36 of 37 pairs of guest and metal that mechanical tests find embrittled, and for 4 of 6 that they find strengthened. Three of those six changes are within 2% of zero, and it wrongly has Th weaken Ir by about 30%. Two more pairs had too few values. Most of the measurements are loose, and the strengths' sizes are unchecked."], "members": [{"member": "Σ5 (210)[001] symmetric tilt boundary, at 7.0 atoms per nm²", "r²SCAN": 20.7, "PBEsol": 23.0, "RPBE": 13.3}, {"member": "Σ5 (310)[001] symmetric tilt boundary, at 4.9 atoms per nm²", "note": "At its highest point in PBEsol the fixed cell also bears a shear stress, of up to 6% of its strength, so grains that were free to slide might give another value.", "r²SCAN": 15.6, "PBEsol": 17.2, "RPBE": 11.8}], "agreement": {"margin": 1.2, "all methods": {"on_each_member's_sign": {"agree": 2, "disagree": 0}, "on_each_pair's_order": {"agree": 1, "disagree": 0}}, "PBEsol against r²SCAN": {"on_each_member's_sign": {"agree": 2, "disagree": 0}, "on_each_pair's_order": {"agree": 1, "disagree": 0}, "mean_difference": 1.95, "mean_absolute_difference_as_percent_of_the_mean_size": 10.7, "mean_absolute_difference_in_changes_between_members_as_percent_of_their_mean_size": 13.7}, "RPBE against r²SCAN": {"on_each_member's_sign": {"agree": 2, "disagree": 0}, "on_each_pair's_order": {"agree": 1, "disagree": 0}, "mean_difference": -5.6, "mean_absolute_difference_as_percent_of_the_mean_size": 30.9, "mean_absolute_difference_in_changes_between_members_as_percent_of_their_mean_size": 70.6}}}, {"quantity": "its change from that of the clean boundary, in per cent", "methods_and_checks": ["Plane-wave PAW DFT in VASP 6.6.1 (our patched build, which its runs name), at 0 K, without vibrations or spin–orbit coupling. A periodic bicrystal is stretched along its boundaries' normal, with its width held at the bulk's and no shear strain, and its atoms are relaxed at each step. The strength is the highest normal stress on that path. r²SCAN, PBEsol and RPBE each have a path of their own, on their own lattice and with their own random shaking. The cell is too small for a crack or a dislocation to start locally, so this is an ideal strength, far above a real one. In our tests, other shaking and a finer k-mesh changed 15 strengths of six boundaries by a median 2%, but one by over 10% (Cu with Bi), and moved Cu's stresses before the peak by up to 9% of its strength, and Al's by about 5%. Merely rerunning an Ir boundary that rearranges changed its strength by up to 12%. Doubling the cell's narrow side lowered the strength of Mo's Σ5 (310) by 11%, and made the Σ3 (111) of Mo and W give way sooner too, but didn't change that of NiAl's Σ5 (310). A second code, our DFT code, with the unstretched cell's height and shear relaxed, gave seven r²SCAN strengths from 5% lower to 0.5% higher. This sort passed its lab check, of the sign of a guest's effect in metals, but with no margin. By the median of two or three boundaries, r²SCAN had the right sign for 36 of 37 pairs of guest and metal that mechanical tests find embrittled, and for 4 of 6 that they find strengthened. Three of those six changes are within 2% of zero, and it wrongly has Th weaken Ir by about 30%. Two more pairs had too few values. Most of the measurements are loose, and the strengths' sizes are unchecked."], "members": [{"member": "Σ5 (210)[001] symmetric tilt boundary, at 7.0 atoms per nm²", "r²SCAN": 6.0, "PBEsol": 7.5, "RPBE": -10.7}, {"member": "Σ5 (310)[001] symmetric tilt boundary, at 4.9 atoms per nm²", "note": "At its highest point in PBEsol the fixed cell also bears a shear stress, of up to 6% of its strength, so grains that were free to slide might give another value.", "r²SCAN": -11.3, "PBEsol": -7.4, "RPBE": -8.2}], "agreement": {"margin": 10.0, "all methods": {"on_each_member's_sign": {"agree": 0, "disagree": 0, "too_close_to_tell": 2}, "on_each_pair's_order": {"agree": 0, "disagree": 0, "too_close_to_tell": 1}}, "PBEsol against r²SCAN": {"on_each_member's_sign": {"agree": 0, "disagree": 0, "too_close_to_tell": 2}, "on_each_pair's_order": {"agree": 1, "disagree": 0}, "mean_difference": 2.7, "mean_absolute_difference_as_percent_of_the_mean_size": null, "mean_absolute_difference_in_changes_between_members_as_percent_of_their_mean_size": 13.9}, "RPBE against r²SCAN": {"on_each_member's_sign": {"agree": 0, "disagree": 0, "too_close_to_tell": 2}, "on_each_pair's_order": {"agree": 0, "disagree": 0, "too_close_to_tell": 1}, "mean_difference": -6.8, "mean_absolute_difference_as_percent_of_the_mean_size": null, "mean_absolute_difference_in_changes_between_members_as_percent_of_their_mean_size": 114.5}}}]}